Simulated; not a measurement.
{"material": "amorphous Ge₁₈Si₁₃Ga₉Se₆₀", "family": "chalcogenide glasses", "design": {"Ge": 18, "As": 0, "Sb": 0, "Si": 13, "Ga": 9, "chalcogens": {"Se": 100}}, "nominal_atomic_percent": {"Ge": 18, "Si": 13, "Ga": 9, "Se": 60.0}, "method": "One small cell of this glass, which a learned potential quenched from the melt. r²SCAN-D3 in the DFT code relaxed the atoms without spin, in a cell whose volume the potential had set, and HSE06 was run on the result. A gap lies between a cell's highest filled and lowest empty levels at Γ. The gap without tail states leaves about four orbitals per hundred atoms out of each band. The formation energy is from the elements' crystals, with no correction. The quench is many orders of magnitude faster than any real melt's, and the glass has no hydrogen or pores, so a deposited film may be denser or lighter. This composition may crystallise or unmix when it is really melted. In tests r²SCAN-D3 lowered the potential's resting cells by 20 to 75 meV/atom, so the potential's structures are approximate.", "check_against_measurements": "None of these values has been checked against measurements.", "atoms_in_the_cell": {"Ga": 8, "Ge": 14, "Se": 48, "Si": 10}, "shows_crystalline_order": false, "formation_energy_ev_per_atom": -0.35, "r2scan_gap_ev": 1.208, "r2scan_gap_without_tail_states_ev": 1.995, "hse06_gap_ev": 1.662, "hse06_gap_without_tail_states_ev": 2.503, "relaxation": {"converged": true, "steps": 20, "energy_change_ev": -2.313, "largest_force_left_ev_per_angstrom": 0.023}, "structure_from_the_learned_potential": {"cubic_cell_side_angstrom": 13.215, "positions_angstrom": {"Ga": [[10.786, 10.981, 8.624], [7.508, 9.14, 3.896], [12.263, 1.769, 9.666], [9.113, 2.792, 11.679], [11.624, 7.922, 7.487], [8.709, 0.805, 8.127], [9.784, 8.494, 11.138], [8.893, 8.91, 0.965]], "Ge": [[9.15, 2.588, 1.768], [7.605, 9.49, 7.614], [2.102, 0.873, 6.323], [0.065, 6.732, 4.426], [4.883, 12.657, 3.766], [6.489, 8.678, 11.784], [5.702, 1.585, 5.871], [3.311, 2.87, 3.515], [1.966, 2.242, 10.552], [4.883, 6.779, 2.793], [8.424, 12.255, 3.339], [1.021, 11.812, 12.421], [4.148, 10.678, 0.595], [12.854, 3.176, 0.833]], "Se": [[6.487, 1.691, 8.145], [3.846, 7.23, 10.465], [3.489, 3.701, 11.666], [3.978, 7.738, 4.741], [3.016, 12.964, 0.281], [5.181, 5.56, 7.595], [7.583, 7.688, 9.544], [3.109, 10.868, 3.213], [10.522, 3.961, 0.148], [6.0, 4.977, 3.874], [7.752, 7.532, 5.728], [5.11, 9.429, 7.624], [3.622, 6.125, 0.946], [9.659, 9.956, 3.007], [8.784, 3.642, 5.217], [13.052, 11.83, 1.395], [8.509, 10.297, 12.193], [9.079, 0.728, 13.081], [10.616, 9.868, 6.5], [0.057, 1.495, 11.932], [9.824, 0.113, 6.072], [0.625, 7.492, 6.564], [7.159, 4.163, 11.265], [5.873, 2.487, 1.112], [1.283, 4.7, 3.656], [1.451, 1.086, 3.634], [11.75, 9.056, 9.876], [6.685, 11.201, 4.868], [1.881, 9.433, 12.619], [4.176, 12.733, 6.253], [5.073, 10.672, 11.092], [10.974, 1.345, 2.957], [12.658, 12.751, 8.572], [10.382, 5.887, 7.843], [0.721, 3.322, 8.895], [10.025, 2.588, 9.387], [0.39, 5.352, 13.144], [0.769, 8.046, 2.59], [10.084, 7.197, 13.084], [5.875, 0.661, 11.34], [2.963, 0.335, 9.494], [1.964, 10.105, 8.944], [12.159, 3.138, 6.009], [6.521, 11.931, 1.36], [10.959, 6.353, 4.161], [6.426, 8.388, 1.865], [8.737, 11.947, 9.366], [3.507, 2.963, 6.063]], "Si": [[3.194, 9.413, 10.738], [10.408, 2.039, 5.052], [6.817, 0.623, 0.186], [1.253, 12.064, 9.888], [5.558, 2.796, 12.056], [10.644, 4.842, 5.853], [1.492, 6.031, 1.789], [1.816, 12.503, 2.233], [5.69, 6.483, 5.587], [5.353, 7.516, 8.766]]}}, "structure_relaxed_by_dft": {"cubic_cell_side_angstrom": 13.215, "positions_angstrom": {"Ga": [[10.858, 10.97, 8.689], [7.359, 9.277, 3.966], [12.311, 1.746, 9.688], [9.15, 2.785, 11.718], [11.842, 7.908, 6.689], [8.72, 0.778, 8.16], [10.241, 8.984, 11.762], [8.821, 9.044, 1.126]], "Ge": [[9.157, 2.883, 1.851], [7.483, 9.661, 7.525], [2.125, 0.921, 6.746], [0.438, 6.682, 4.261], [4.279, 12.419, 4.227], [6.39, 8.606, 11.752], [5.797, 1.164, 6.061], [3.66, 1.733, 3.544], [2.012, 2.293, 10.513], [5.02, 6.608, 2.666], [8.04, 12.505, 3.15], [0.42, 11.584, 12.372], [3.685, 10.392, 0.518], [12.934, 3.229, 0.66]], "Se": [[6.639, 1.922, 8.155], [3.66, 7.152, 10.149], [3.76, 3.785, 11.045], [4.198, 7.714, 4.585], [2.485, 12.645, 0.338], [5.424, 5.496, 7.477], [7.418, 7.894, 9.51], [2.821, 10.666, 3.412], [10.596, 4.021, 0.013], [6.209, 4.909, 3.788], [7.873, 7.636, 5.668], [4.963, 9.352, 7.418], [3.802, 6.022, 0.767], [9.416, 10.268, 3.101], [8.964, 3.92, 5.571], [12.608, 11.435, 2.063], [8.299, 10.299, 12.318], [8.933, 0.913, 0.1], [10.913, 10.056, 6.481], [0.153, 1.437, 11.92], [9.831, 0.289, 6.077], [1.013, 7.506, 6.354], [7.272, 4.226, 11.282], [5.548, 2.478, 0.887], [1.287, 4.633, 3.371], [1.344, 0.845, 3.754], [11.831, 9.334, 10.173], [6.537, 11.378, 4.856], [1.656, 9.217, 12.392], [3.958, 12.422, 6.628], [4.863, 10.562, 11.163], [10.992, 1.72, 3.001], [12.668, 12.795, 8.544], [10.842, 6.183, 8.045], [0.674, 3.439, 8.99], [10.058, 2.507, 9.468], [0.627, 5.314, 12.83], [0.862, 7.977, 2.317], [10.452, 7.553, 0.353], [5.996, 0.586, 11.21], [2.948, 0.391, 9.428], [1.914, 10.189, 8.759], [12.333, 3.236, 6.065], [6.209, 12.004, 1.41], [11.233, 6.618, 4.451], [6.464, 8.452, 1.876], [8.781, 11.926, 9.362], [3.724, 2.686, 5.903]], "Si": [[3.019, 9.321, 10.559], [10.466, 2.238, 5.131], [6.625, 0.608, 0.173], [1.222, 12.051, 9.95], [5.64, 2.755, 11.824], [10.884, 4.997, 6.148], [1.617, 5.97, 1.524], [1.37, 12.194, 2.424], [5.895, 6.444, 5.478], [5.317, 7.505, 8.596]]}}, "run_times": ["a learned potential's quench at 0.5 K/ps in LAMMPS, 4 melts to a run, 4 runs (400 atoms): 5,814 to 6,224 s each on 4 vCPUs (AMD EPYC).", "a learned potential's quench of 6 small cells in LAMMPS (80 atoms): 208 s on 4 vCPUs (AMD EPYC).", "r²SCAN-D3 relaxation, 6 runs (76 to 84 atoms): 89 to 560 s each on 16 vCPUs (Intel Xeon).", "r²SCAN-D3 single point, 6 runs (76 to 84 atoms): 13 to 26 s each on 16 vCPUs (Intel Xeon).", "HSE06 single point, 6 runs (76 to 84 atoms): 42 to 75 s each on 16 vCPUs (Intel Xeon)."]}